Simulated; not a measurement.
{"formula": "Rb3AuPo", "space_group": "P6_3/m", "property": "orbital make-up of the electronic states", "method": {"name": "r²SCAN+rVV10, with Löwdin's projections of the states", "program": "our DFT code", "known_error": "In our tests on 61 crystals, our DFT code and VASP agreed within 0.05 eV on a centre and 1 point on a share nine times in ten, but another choice of orbitals often changes a share by 10 to 60% of itself, and typically moves a centre by 0.1 eV, or by 0.3 for an early metal's d and 0.7 for a metal's p."}, "notes": ["Our DFT code projects the states on free atoms' orbitals, made orthogonal by Löwdin's method, and our own script averages over energy, so counts and shares are approximate.", "A shell's centre is the mean energy of the middle 80% of its filled states, over all its element's atoms, and its marks are the means around their 10% and 90% points. Its count includes its share of the bonds, so a formally empty shell has one too.", "Energies are from the Fermi level, and states are counted down to −12 eV, or −17 for Rb 4p and Po 6p. A shell may have gaps between its marks, so its centre is a mean and needn't be a level. Weight in a distant band can pull a mark far out, and the centre too.", "Densities of states are of both spins, and are converged to about 5%, except beside narrow peaks and in dips. Those at the Fermi level are averaged over about 0.1 eV, so beside a steep edge they take in its tail.", "The empty d shell of Rb isn't projected on, though those of Ca, Sr and Ba are. So the other atoms' figures take in part of that weight, and can read up to about a fifth higher than they would beside one of those three.", "These states are calculated without spin–orbit coupling, which would split Au 5d, Po 6p and Rb 4p.", "The remaining notes are on the crystal's structure and ground state.", "Nearly all the compounds of Po from which the hull is built are copies of like elements' compounds, so a missing competing phase is likelier than usual."], "caution": "Some of these results are doubtful; see the notes after them.", "values": {"filled_shells": {"Rb 4p": {"electrons_per_atom": 6.0, "centre_eV": -13.22, "lower_mark_eV": -13.5, "upper_mark_eV": -13.0}, "Au 5d": {"electrons_per_atom": 9.8, "centre_eV": -4.26, "lower_mark_eV": -5.4, "upper_mark_eV": -3.2}, "Po 6p": {"electrons_per_atom": 5.3, "centre_eV": -2.53, "lower_mark_eV": -2.8, "upper_mark_eV": -2.2}}, "states_at_the_fermi_level_per_eV_per_atom": 0.24, "mean_states_per_eV_per_atom_in_ranges_from_the_fermi_level": {"−1.5 to 0 eV": 0.069, "−0.3 to 0 eV": 0.15, "0 to 0.3 eV": 0.32, "0 to 1.5 eV": 0.34}, "shares_at_the_fermi_level_percent": {"Po 6p": 11, "Au 5d": 1, "the rest": 88}, "states_at_the_fermi_level_per_eV_per_atom_of_its_element": {"Au 5d": 0.014, "Po 6p": 0.13}}, "structure": {"cell": {"a": 9.648, "c": 5.344}, "sites": [["Rb", "6h", 0.3764, 0.0814, 0.25], ["Au", "2a", 0, 0, 0.25], ["Po", "2c", "1/3", "2/3", 0.25]], "relaxed_in": "r²SCAN+rVV10", "starting_structure": "a guess, made by putting other elements into another crystal's structure, with its cell estimated from like compounds, by learned potentials and a fit to DFT's volumes"}, "ground_state": {"method": "r²SCAN+rVV10", "program": "our DFT code", "energy_above_hull_meV_per_atom": 16, "magnetic_order": "none"}, "notes_on_the_results": {"notes": ["Averaged over about 0.1 eV, the curve that gives the ranges' means has 0.120 at its own Fermi level, so the figures at the Fermi level depend much on how the states are smeared and sampled.", "Within 1.5 eV of the Fermi level the density of states, per eV and atom and averaged over about 0.1 eV, is highest (0.85) at the upper end of that range. Within 1.5 eV of the Fermi level it is lowest (0.034) at −0.80 eV.", "The rest of the states lies in shells that aren't named, such as most elements' outer s, or in no orbital, as between the atoms. At the Fermi level it is so large that the named shells are a poor description. Most metals' empty p shells aren't projected on, so their neighbours' counts and shares take in part of that weight.", "The remaining notes are on the crystal's structure and ground state.", "The crystal's relaxation began in space group P2_1/m with 10 atoms in the primitive cell, and ended within 0.03 Å of the higher symmetry of space group P6_3/m."]}, "run_times": {"this_property": ["Our DFT code, r²SCAN+rVV10 single point with density of states (10 atoms, 175 k-points, 768-point k-mesh for the density of states): 88 s on 16 vCPUs (Intel Xeon)."]}}